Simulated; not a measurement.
{"formula": "Bi4Nb2O11", "space_group": "P-1", "property": "elastic stiffness", "method": {"name": "r²SCAN, from the stresses under strains of about 1% with the atoms relaxed, at 0 K", "program": "dft", "known_error": "In our tests of r²SCAN on semiconductors and insulators without moments, the bulk modulus was typically 6% from the measured one (167 crystals), and the shear modulus 4%, mostly too high (57)."}, "notes": ["The constants are the independent ones, in Voigt's notation, with x along a and y in the plane of a and b.", "The first three moduli are a polycrystal's, as Hill's means of Reuss's and Voigt's bounds, and they give the sound speeds and the Debye temperature. The hydrostatic bulk modulus is a single crystal's, in the limit of zero pressure. The minimum conductivity is Cahill's estimate of what vibrations alone would carry in the same solid fully disordered, at high temperature, and isn't the crystal's.", "An elastically stable crystal can still have unstable vibrations.", "The values leave out spin–orbit coupling."], "structure": {"cell": {"a": 6.627, "b": 7.693, "c": 9.901, "alpha": 79.13, "beta": 89.81, "gamma": 89.76}, "sites": [["Bi", "2i", 0.075, 0.0537, 0.3165], ["Bi", "2i", 0.1247, 0.551, 0.3332], ["Bi", "2i", 0.2495, 0.8715, 0.0228], ["Bi", "2i", 0.2659, 0.3763, 0.0211], ["Nb", "2i", 0.4021, 0.1932, 0.6919], ["Nb", "2i", 0.41, 0.6935, 0.6834], ["O", "2i", 0.0415, 0.0907, 0.1041], ["O", "2i", 0.1027, 0.6125, 0.1187], ["O", "2i", 0.1314, 0.6517, 0.6703], ["O", "2i", 0.1333, 0.2612, 0.6492], ["O", "2i", 0.2819, 0.8523, 0.264], ["O", "2i", 0.2804, 0.2736, 0.2618], ["O", "2i", 0.3431, 0.945, 0.7128], ["O", "2i", 0.3902, 0.1754, 0.8935], ["O", "2i", 0.4128, 0.6353, 0.9024], ["O", "2i", 0.4876, 0.4525, 0.6854], ["O", "2i", 0.4923, 0.7819, 0.5001]], "relaxed_in": "r²SCAN", "starting_structure": "a guess, made by putting other elements into another crystal's structure, and relaxing or resizing it with learned potentials"}, "values": {"bulk_modulus_GPa": 77.9, "shear_modulus_GPa": 41.8, "young_modulus_GPa": 106, "poisson_ratio": 0.27, "elastically_stable": true, "elastic_constants_GPa": {"C11": 152, "C12": 56.8, "C13": 45.2, "C22": 195, "C23": 49.5, "C33": 109, "C44": 27.8, "C55": 36.7, "C66": 59.4, "C14": -3.8, "C15": -12.9, "C16": -1.0, "C24": 11.1, "C25": -8.9, "C26": -7.2, "C34": -2.5, "C35": -20.6, "C36": -2.1, "C45": 1.3, "C46": -4.0, "C56": -0.2}, "density_g_per_cm3": 8.02, "hydrostatic_bulk_modulus_GPa": 71.5, "bulk_modulus_bounds_GPa": [71.5, 84.3], "shear_modulus_bounds_GPa": [38.5, 45.1], "universal_anisotropy_index": 1.0, "bulk_over_shear_modulus": 1.86, "young_moduli_along_x_y_z_GPa": [124, 156, 81.3], "linear_compressibilities_along_x_y_z_per_TPa": [3.96, 2.32, 7.72], "longitudinal_sound_speed_km_per_s": 4.08, "transverse_sound_speed_km_per_s": 2.28, "mean_sound_speed_km_per_s": 2.54, "debye_temperature_K": 310, "minimum_lattice_thermal_conductivity_W_per_m_K": 0.81}, "ground_state": {"method": "r²SCAN", "program": "dft", "energy_above_hull_meV_per_atom": 0, "magnetic_order": "none"}, "notes_on_the_results": {"notes": ["The remaining notes are on the crystal's structure and ground state.", "Without spin–orbit coupling, a wide gap in r²SCAN of an oxide of Bi is typically within about 10% of the measured edge of absorption."]}, "run_times": {"this_property": ["r²SCAN relaxation in a fixed cell for the elastic constants, 13 runs (34 atoms, 48 k-points): from 50 s (5 steps) to 1.8 min (9 steps) on 16 vCPUs (AMD EPYC), summing to 18 min."]}}